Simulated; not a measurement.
{"reaction": "Hf(OH)2I2 + H2O → Hf(OH)3I + HI", "what": "Protolysis in the gas: the OH of H2O takes the place of I on Hf, and that leaves with its H.", "about": "One reaction of two uncharged molecules in the gas. The first is a precursor for atomic layer or chemical vapour deposition, a fragment of one or the product of its earlier exchanges, and the other a co-reactant, etchant, by-product or radical that it may meet. Such reactions run where doses overlap, and are only analogues of those on a surface. The reaction was listed by rule, so the same pair may react faster in another way, and its molecules may never have been made. Each is taken as a monomer, though some, such as BH3 and many of Al's, dimerise. Formulas show which atoms are joined, and no multiple bonds.", "method": {"program": "PySCF 2.15.1, in Gaussian basis sets with density fitting. Elements beyond Kr have scalar-relativistic core potentials, and lighter ones no relativity.", "search": "The learned potential OrbMol-v2 searched each molecule's shapes, conformers and spins. It sought the path from random guesses with the bonds half made, and by drawing the free molecules together, and followed each saddle down on both sides. Isomers of one complex are taken to interconvert freely.", "structures": "The lowest few forms of each molecule and the lowest path's saddles were relaxed in ωB97X-D3(BJ), in def2-TZVP with def2-SVP on C and H. So were that path's intermediates, and the reactants' complex and the deepest one where the potential binds them by over 34 kJ/mol, in one whole spin. That functional also gave the harmonic vibrations (by finite differences), the dipoles, the Mayer bond orders and the Hirshfeld charges, whose free atoms are spherical, spin-restricted Hartree–Fock ones.", "energies": "Single points on those structures in def2-TZVPD, with no counterpoise correction. ωB97M-V is the main method, and each molecule has the spin that is lowest in it. Open shells are unrestricted, and so is a singlet saddle, pair's complex or molecule with a partly filled d shell, where ωB97X-D3(BJ) finds that lower. Those states were tested for stability only in that functional, from which the others start. The d⁰ molecules of Cr, Ru and Os were tested too, unless a doubt says otherwise, but are taken as open shells only where all four functionals prefer that by 8 kJ/mol or more, since exact exchange favours it. Other singlet molecules are restricted and untested. r²SCAN has no exact exchange, and usually puts barriers too low. Spin–orbit coupling is left out, but for the levels of free O, OH and halogen atoms, which are from separate first-order PBE0 runs in our DFT code.", "CCSD(T)": "On restricted Hartree–Fock orbitals with a frozen core, in def2-TZVPP, plus MP2's change on going to def2-QZVPP. It isn't extrapolated to a complete basis. Transition metals' outer s and p shells, and the d shells of Ga to Br and In to I, are correlated in these valence bases with no counterpoise correction, which overbinds their saddles and complexes (by up to 26 kJ/mol, or 39%, in a few tests in MP2).", "thermal_terms": "Ideal gases at 1 bar, of rigid rotors with unscaled harmonic vibrations, each in one conformer. The entropy of modes under about 100 cm⁻¹ is damped by Grimme's formula. All the methods share these terms.", "rates": "Transition-state theory from the free reactants over each saddle, with Eckart's tunnelling. That is in series with their meeting, as hard spheres 5 Å across, and with the products' parting, by detailed balance with such a meeting (or for a single product, with its falling apart at kT/h). They're forward rates, in the limit of high pressure, with any complex in a steady state. An error of 10 kJ/mol changes one eightfold at 300 °C. The shared entropies' error can be tenfold too, and isn't in the spread."}, "known_errors": ["Against measurements on small molecules, ωB97M-V missed three of our five marks. Its reaction enthalpies are off by 7 kJ/mol on average (8%) in 27 cases with no transition metal, which passed, and by 20 (24%) in 14 with one, which missed. Its 16 rates of abstraction are off threefold on average, which passed. Its 12 other rates are off twentyfold, and their changes between like cases by 106%, which missed. The worst are its only two of transition metals: Ti(NMe2)4 with NH3 is ten million times too slow, for no known reason, and Fe(CO)4 with H2, which changes spin, 20,000 times too fast. Its 20 activation energies are off by 7 kJ/mol (42%), which missed. In that order CCSD(T), which lacks that Ti case, is off by 6%, 16%, elevenfold, eightfold and 21%. Four more cases have no calculated rate. Nearly all the rates are of silanes and germanes, and none is of Mo, W, Ru, Rh or Ir, nor of an exchange between centres, a silylation, an addition to an oxo or a transfer of O.", "In 47 random cases with a rate, most of them small, a separate search from other random starts gave one over ten times higher in 1 (2%), by 300,000 times, and over ten times lower in 2.", "DFT refines only the potential's lowest saddle for a stage, unless that fails. "], "molecules": {"Hf(OH)2I2": {"spin": "singlet", "reacting_bonds": ["Hf–I 2.69 Å, order 1.07"], "charges_e": ["Hf +0.66"], "dipole_D": 3.77, "symmetry_number": 2}, "H2O": {"spin": "singlet", "reacting_bonds": ["H–O 0.96 Å, order 1.00"], "dipole_D": 2.05, "symmetry_number": 2}, "Hf(OH)3I": {"spin": "singlet", "reacting_bonds": ["Hf–O 1.91 Å, order 1.06"], "charges_e": ["Hf +0.78"], "dipole_D": 3.84, "symmetry_number": 3}, "HI": {"spin": "singlet", "reacting_bonds": ["H–I 1.61 Å, order 0.99"], "dipole_D": 0.51, "symmetry_number": 1}}, "reaction_enthalpy_at_298_K_kJ_mol": {"ωB97M-V": 9.2, "PW6B95-D3(BJ)": 16.3, "PBE0-D3(BJ)": 21.0, "r²SCAN-D4": 13.6, "CCSD(T)": 15.3, "range": "11.8 kJ/mol, 78% of their mean size", "signs": "agree"}, "of_which_zero_point_kJ_mol": -12.0, "reaction_entropy_at_298_K_J_mol_K": 10.7, "ωB97M-V_reaction_free_energy_at_1_bar_kJ_mol": {"100 °C": 5.0, "200 °C": 3.4, "300 °C": 1.5, "400 °C": -0.5}, "paths": [{"whole_spin": "singlet", "tries": 276, "path": "The lowest found. A lower one may exist.", "stages": [{"saddle_between": "the reactants' complex and the products' complex, by descents in DFT", "imaginary_mode_cm-1": "362i", "enthalpy_over_the_free_reactants_at_298_K_kJ_mol": {"ωB97M-V": 19.1, "PW6B95-D3(BJ)": 23.4, "PBE0-D3(BJ)": 20.4, "r²SCAN-D4": 10.8, "CCSD(T)": 20.6, "range": "12.6 kJ/mol, 67% of their mean size", "signs": "agree"}, "of_which_zero_point_kJ_mol": -10.2, "entropy_at_298_K_J_mol_K": -141.1, "parting": ["Hf–I 3.24 Å, order 0.25", "H–O 1.53 Å, order 0.14"], "forming": ["Hf–O 2.03 Å, order 0.82", "H–I 1.70 Å, order 0.78"], "charge_on_the_first_reactants_atoms_e": 0.06, "structure_Å": "Hf 0.00 0.00 0.00; I 1.43 -1.94 -1.24; I -1.23 2.04 2.19; O -1.81 -0.56 -0.23; H -2.76 -0.66 -0.27; O 0.50 1.59 -0.93; H 0.61 2.47 -1.28; O 0.79 -0.24 1.85; H -0.05 0.86 2.50; H 1.44 -0.85 2.21"}], "lowest_complexes_found": [{"what": "the reactants' complex", "enthalpy_over_the_free_reactants_at_298_K_kJ_mol": {"ωB97M-V": -67.4, "PW6B95-D3(BJ)": -61.9, "PBE0-D3(BJ)": -63.3, "r²SCAN-D4": -66.1, "range": "5.5 kJ/mol, 9% of their mean size", "signs": "agree"}, "entropy_at_298_K_J_mol_K": -141.7, "parting": ["Hf–I 2.76 Å, order 0.89", "H–O 0.97 Å, order 0.94"], "forming": ["Hf–O 2.35 Å, order 0.34", "H–I 2.83 Å, order 0.03"], "charge_on_the_first_reactants_atoms_e": -0.18}]}], "rates": {"°C": [100, 200, 300, 400], "log10_rate_constant_cm3_per_molecule_and_s": {"ωB97M-V": [-16.5, -15.8, -15.3, -14.9], "PW6B95-D3(BJ)": [-17.1, -16.2, -15.7, -15.2], "PBE0-D3(BJ)": [-16.7, -15.9, -15.4, -15.0], "r²SCAN-D4": [-15.3, -14.9, -14.5, -14.3], "CCSD(T)": [-16.7, -15.9, -15.4, -15.0], "range": [1.8, 1.3, 1.2, 0.9]}, "ωB97M-V_log10_chance_per_collision": [-7.2, -6.5, -6.1, -5.7], "ωB97M-V_limited_at_300_°C_by": "a saddle", "ωB97M-V_tunnelling_factor_at_the_highest_saddle": [1.1, 1.1, 1.0, 1.0]}, "run_times": ["search over shapes, conformers and spins, with the learned potential OrbMol-v2, 4 runs (2 to 8 atoms): 7 to 33 s each on 4 vCPUs (AMD EPYC, Intel Xeon).", "ωB97X-D3(BJ) relaxations and vibrations, and single points in four functionals, in PySCF, 2 runs (7 to 8 atoms): 502 to 730 s each on 8 vCPUs (Intel Xeon).", "ωB97X-D3(BJ) relaxations and vibrations, and single points in four functionals, in PySCF, 2 runs (2 to 3 atoms): 11 to 18 s each on 4 vCPUs (AMD EPYC).", "search for a reaction's path, with the learned potential OrbMol-v2, 2 runs (10 atoms): 192 to 265 s each on 16 vCPUs (AMD EPYC, Intel Xeon).", "ωB97X-D3(BJ) saddle search and vibrations, and single points in four functionals, in PySCF (10 atoms): 2,129 s on 8 vCPUs (Intel Xeon).", "ωB97X-D3(BJ) relaxation of a complex, its vibrations, and single points in four functionals, in PySCF (10 atoms): 848 s on 8 vCPUs (AMD EPYC).", "CCSD(T) in a triple-zeta basis, and MP2 in that and a quadruple-zeta one, in PySCF, 3 runs (7 to 10 atoms): 732 to 2,746 s each on 16 vCPUs (AMD EPYC).", "CCSD(T) in a triple-zeta basis, and MP2 in that and a quadruple-zeta one, in PySCF, 2 runs (2 to 3 atoms): 5 s each on 4 vCPUs (AMD EPYC)."]}